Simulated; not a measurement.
{"material": "Fm-3m YB₁₂(100) on P-1 HfZrO₄(001) [baddeleyite (001)]", "family": "metals on semiconductors and insulators", "design": {"substrate": "HfZrO4", "film": "YB12", "fit": 1}, "method": "One abrupt interface between two stoichiometric slabs in vacuum, at 0 K, with the film strained to the substrate. Indices are on the axes of each space group's standard setting. Each crystal was relaxed beforehand in r²SCAN+rVV10 in VASP. The learned potential PET-MAD ranked its faces and endings, and with D3 chose the arrangement, and but for magnetic metals and some other magnets set the film's thinning and inner displacements and each slab's far face, which DFT holds as they are. r²SCAN+rVV10 in our DFT code (PAW, 480 eV, dipole correction) relaxed up to 6 Å on each side of the interface, and the same atoms of each slab alone, for up to three pairs of endings. The values are those of the pair with the highest work of separation less the cost of its two cuts, which is the potential's less what the bare slabs gain in DFT. Band edges are those of the unstrained bulk crystals in HSE06, plus any spin–orbit shift from r²SCAN in VASP, lined up by the atoms' potentials in each slab's middle, and followed to the interface along any field there.", "check_against_measurements": {"summary": "The barriers were compared with published measurements on 249 pairs, whatever face was measured and with a pair's two barriers related by its measured gap, and were 0.45 eV off for electrons and 0.53 for holes (root mean square), with the largest misses on wide gaps. Their differences between two substrates under one metal beat predicting none, though for electrons only narrowly without the gaps of over 5 eV, but those between two metals on one substrate didn't: they were 0.44 eV off against 0.38, though 70% of those measured at 0.2 eV or more had the right sign. The works were compared with those of 62 pairs, mostly from liquid drops on ceramics or glass and then raised by 28% (the median by which the solid metals' calculated surface energies exceed their liquids' measured surface tensions), and were 0.76 J/m² too high on average, most of all on nitrides, SiC and diamond, and their differences were worse than predicting none (1.04 against 0.54 J/m²). The dipole is unchecked. Where two metals' barriers were calculated to differ by 0.65 eV or more, the measured difference was typically a third of that, so a ranking of metals is the calculation's, and may not hold in real contacts. The 25 electron barriers that were calculated at 0.6 eV or less, with 1.5 eV or more for holes, were 0.5 eV too low on average. About a fifth of the library was added after this comparison: most of its magnets, ordered alloys and semimetals, every crystal of over 24 atoms, and those with Pr, Nd or a noble gas. Eleven electron barriers with those metals, seven of them Cr's, were then 0.77 eV off, or 0.43 without Cr on BN, which was 2.2 eV too low. Three more were stopped unfinished.", "properties": {"electron barrier": {"bar": "missed, with an error in a change of substrate of 0.63 eV, against a bar of 0.40 and 1.31 for predicting no change", "least_change_taken_as_resolved": "0.65 eV"}, "hole barrier": {"bar": "missed, with an error in a change of substrate of 0.80 eV, against a bar of 0.40 and 1.71 for predicting no change", "least_change_taken_as_resolved": "0.8 eV"}}, "failed": {"a barrier's change between two metals on one substrate": "an error of 0.44 eV, against a bar of 0.40 and 0.38 for predicting no change", "work of separation": "an error in a change of 1.04 J/m², against a bar of 0.45 and 0.54 for predicting no change"}}, "known_limit": "Against measurements of liquid metals on crystals with a gap, this method's works of separation did worse than predicting no change. They are those of ideal, clean faces, and can be many times the measured ones, above all on diamond, SiC and nitrides.", "warnings": ["HfZrO₄ is a small ordered cell, which stands for a crystal whose mixed atoms are usually disordered. Its gap and band edges may differ from a random one's by a few tenths of an eV.", "Nothing tests how far the two crystals would react in time, or whether this interface could be grown. Other faces, endings or oxygen contents can give very different values."], "caution": "Some of these results are doubtful; see the notes after them.", "substrate": {"formula": "HfZrO4", "space_group": "P-1", "lattice_lengths_A": [5.118, 5.194, 5.295], "face": "(001)", "cells_in_the_ending": 1, "outer_planes_before_relaxing": "O, HfO at 0.8 Å, ZrO at 1.5 Å, O₂ at 2.5 Å (the cut goes through a plane of O₂, and leaves it partly filled, with O)", "on_the_relaxed_bare_face": "each element's outermost atom lies at a depth of 0.0 Å for O, 0.9 Å for Hf and 1.1 Å for Zr", "hse06_gap_eV": 5.37, "r2scan_rvv10_gap_without_spin_orbit_coupling_eV": 4.29, "spin_orbit_coupling_included": true, "bare_ionisation_energy_eV": 8.36, "bare_electron_affinity_eV": 2.99}, "film": {"formula": "YB12", "space_group": "Fm-3m", "lattice_lengths_A": [7.488, 7.488, 7.488], "face": "(100)", "cells_in_the_ending": 1, "outer_planes_before_relaxing": "B₄, B₄ at 1.2 Å, YB₄ at 2.5 Å", "on_the_relaxed_bare_face": "each element's outermost atom lies at a depth of 0.0 Å for B and 2.6 Å for Y", "note": "The lattice lengths are the unstrained crystal's, and the bare levels the strained film's.", "bare_work_function_eV": 5.01}, "fit": "1 cell of YB₁₂(100) on 1 of HfZrO₄(001), with [01-1] along [100], in 26.6 Å² and 87 atoms; the film is strained by −1.9% and −3.3% in the plane and +1.6% along its normal", "values": {"electron_barrier_eV": 0.95, "hole_barrier_eV": 4.42, "work_of_separation_J_per_m2": 2.42, "shortest_distance_across_A": 1.5, "interface_dipole_eV": 1.08}, "standard_errors": {}, "definitions": {"electron_barrier_eV": "The substrate's conduction edge less the Fermi level.", "hole_barrier_eV": "The Fermi level less the substrate's valence edge.", "work_of_separation_J_per_m2": "The energy to part the interface into two relaxed slabs, with the film still strained.", "shortest_distance_across_A": "The shortest distance between an atom of the substrate and one of the film.", "interface_dipole_eV": "How far joining raises the film's levels against the substrate's, from where a common vacuum level puts them."}, "search": ["the learned potential PET-MAD, with D3's dispersion, relaxed 32 placings of 4 pairs of endings, and has a work of separation of 2.63 J/m² for this one", "HfZrO₄ ends, before relaxing and in one cell of its face, in O, HfO at 0.8 Å, ZrO at 1.5 Å, O₂ at 2.5 Å (the cut goes through a plane of O₂, and leaves it partly filled, with O)", "YB₁₂ ends, before relaxing and in one cell of its face, in B₄, B₄ at 1.2 Å, YB₄ at 2.5 Å", "HfZrO₄'s indices are on its ordered cell's axes, and its (001) is the (001) face of its parent baddeleyite"], "other_endings": ["in the same DFT with HfZrO₄ ending in O, ZrO at 0.8 Å, HfO at 1.6 Å, O₂ at 2.5 Å (the cut goes through a plane of O₂, and leaves it partly filled, with O), which ranks 0.11 J/m² behind: electron barrier 0.49 eV, hole barrier 4.88 eV, dipole +1.60 eV and work of separation 2.26 J/m², with a bare ionisation energy of 8.30 eV for HfZrO₄ and B–O nearest across (its joined cell's furthest atom, of B, moved 0.42 Å)", "in the same DFT with HfZrO₄ ending in O, ZrO at 0.8 Å, HfO at 1.6 Å, O₂ at 2.5 Å (the cut goes through a plane of O₂, and leaves it partly filled, with O) and YB₁₂ ending in YB₄, B₄ at 1.3 Å, B₄ at 2.5 Å, which ranks 0.55 J/m² behind: electron barrier 0.68 eV, hole barrier 4.69 eV, dipole +0.06 eV and work of separation 1.81 J/m², with a bare ionisation energy of 8.30 eV for HfZrO₄, a bare work function of 3.67 eV for YB₁₂ and B–O nearest across (its joined cell's furthest atom, of B, moved 0.40 Å)"], "bonding": "shortest distance across 1.50 Å (B–O, the film's atom first); contacts within 1.17 times their covalent radii and 0.7 Å of both atoms' shortest: B–O 11.3 per nm² at 1.50–1.63 Å, B–Hf 7.5 per nm² at 2.38–2.98 Å, B–Zr 3.8 per nm² at 3.03 Å", "structure": {"cell_A": [[5.118, 0.0, 0.0], [0.012, 5.194, 0.0], [0.0, 0.0, 44.8]], "symbols": "O O Hf Zr O O O O Zr Hf O O O O Hf Zr O O O O Zr Hf O O O O Hf Zr O O O O Zr Hf O O O O Hf Zr O O O O Zr Hf O O Y B B B B B B B B B B B B Y B B B B B B B B B B B B Y B B B B B B B B B B B B", "substrate_atoms": 48, "positions_from_the_learned_potential_A": [[3.24, 4.13, 6.65], [0.47, 1.61, 6.97], [2.01, 2.87, 7.58], [4.38, 0.22, 7.78], [0.77, 4.18, 8.32], [2.8, 1.34, 8.71], [3.16, 3.84, 9.24], [5.11, 0.97, 9.75], [1.68, 5.0, 10.15], [3.93, 2.41, 10.53], [0.48, 3.55, 10.89], [2.36, 1.33, 11.48], [2.82, 3.97, 11.8], [4.67, 1.77, 12.47], [1.28, 2.84, 12.74], [3.49, 0.25, 13.17], [0.11, 4.36, 13.45], [1.91, 1.38, 14.16], [2.42, 3.87, 14.38], [4.22, 0.89, 15.09], [0.84, 5.0, 15.36], [3.05, 2.41, 15.79], [4.78, 3.48, 16.07], [1.48, 1.3, 16.77], [1.98, 3.94, 16.99], [3.81, 1.76, 17.69], [0.41, 2.83, 17.97], [2.62, 0.24, 18.4], [4.36, 4.34, 18.67], [1.04, 1.37, 19.38], [1.56, 3.86, 19.6], [3.35, 0.88, 20.31], [5.09, 4.99, 20.59], [2.19, 2.4, 21.01], [3.91, 3.47, 21.29], [0.62, 1.3, 22.02], [1.11, 3.95, 22.25], [2.94, 1.76, 22.95], [4.67, 2.83, 23.19], [1.75, 0.25, 23.61], [3.5, 4.35, 23.89], [0.2, 1.4, 24.64], [0.75, 3.87, 24.88], [2.49, 0.88, 25.59], [4.2, 5.04, 25.76], [1.4, 2.51, 26.25], [3.37, 3.23, 26.47], [0.16, 1.0, 27.19], [0.08, 4.6, 38.01], [2.47, 3.51, 38.14], [2.57, 0.05, 37.93], [1.13, 2.21, 38.15], [4.55, 2.09, 37.96], [3.57, 1.06, 36.93], [1.85, 2.81, 36.69], [1.74, 1.06, 36.89], [3.58, 2.91, 36.87], [4.33, 0.28, 35.62], [1.01, 3.67, 35.5], [0.94, 0.23, 35.61], [4.39, 3.73, 35.6], [2.66, 1.98, 34.31], [0.08, 1.11, 34.32], [0.06, 2.82, 34.3], [3.52, 4.61, 34.32], [1.84, 4.63, 34.3], [0.97, 3.71, 33.03], [4.34, 0.27, 33.03], [4.35, 3.7, 33.03], [0.97, 0.27, 33.03], [1.82, 2.83, 31.85], [3.52, 1.12, 31.79], [3.55, 2.89, 31.81], [1.76, 1.09, 31.8], [0.12, 4.58, 30.65], [2.64, 3.69, 30.5], [2.62, 0.22, 30.54], [0.96, 2.01, 30.52], [4.38, 2.06, 30.53], [3.67, 0.98, 29.39], [1.64, 2.95, 29.21], [2.01, 1.26, 29.12], [3.36, 2.67, 29.09], [4.49, 0.04, 28.21], [0.71, 3.91, 28.1], [1.17, 0.27, 28.05], [4.05, 3.54, 27.76]], "relaxed_positions_A": [[3.24, 4.13, 6.65], [0.47, 1.61, 6.97], [2.01, 2.87, 7.58], [4.38, 0.22, 7.78], [0.77, 4.18, 8.32], [2.8, 1.34, 8.71], [3.16, 3.84, 9.24], [5.11, 0.97, 9.75], [1.68, 5.0, 10.15], [3.93, 2.41, 10.53], [0.48, 3.55, 10.89], [2.36, 1.33, 11.48], [2.82, 3.97, 11.8], [4.67, 1.77, 12.47], [1.28, 2.84, 12.74], [3.49, 0.25, 13.17], [0.11, 4.36, 13.45], [1.91, 1.38, 14.16], [2.42, 3.87, 14.38], [4.22, 0.89, 15.09], [0.84, 5.0, 15.36], [3.05, 2.41, 15.79], [4.78, 3.48, 16.07], [1.48, 1.3, 16.77], [1.98, 3.94, 16.99], [3.81, 1.76, 17.69], [0.41, 2.83, 17.97], [2.62, 0.24, 18.4], [4.36, 4.34, 18.67], [1.04, 1.37, 19.38], [1.56, 3.86, 19.6], [3.35, 0.88, 20.31], [5.09, 4.99, 20.59], [2.19, 2.4, 21.01], [3.91, 3.47, 21.29], [0.62, 1.29, 21.99], [1.11, 3.94, 22.23], [2.95, 1.75, 22.92], [4.67, 2.82, 23.2], [1.76, 0.25, 23.63], [3.49, 4.33, 23.87], [0.2, 1.39, 24.6], [0.75, 3.86, 24.88], [2.51, 0.88, 25.56], [4.21, 5.02, 25.76], [1.41, 2.52, 26.28], [3.37, 3.22, 26.45], [0.17, 0.98, 27.16], [0.07, 4.6, 38.03], [2.46, 3.52, 38.17], [2.56, 0.05, 37.95], [1.13, 2.21, 38.17], [4.54, 2.09, 37.98], [3.56, 1.07, 36.96], [1.84, 2.81, 36.71], [1.73, 1.06, 36.91], [3.57, 2.91, 36.89], [4.32, 0.29, 35.64], [1.01, 3.67, 35.52], [0.94, 0.23, 35.64], [4.38, 3.73, 35.63], [2.65, 1.99, 34.33], [0.07, 1.12, 34.34], [0.06, 2.83, 34.32], [3.51, 4.61, 34.34], [1.83, 4.63, 34.32], [0.97, 3.71, 33.06], [4.34, 0.27, 33.05], [4.34, 3.71, 33.05], [0.96, 0.28, 33.05], [1.81, 2.84, 31.86], [3.51, 1.13, 31.82], [3.55, 2.9, 31.8], [1.75, 1.09, 31.8], [0.11, 4.58, 30.67], [2.63, 3.71, 30.5], [2.61, 0.23, 30.54], [0.95, 2.0, 30.52], [4.38, 2.04, 30.54], [3.66, 0.98, 29.36], [1.63, 2.96, 29.22], [2.0, 1.28, 29.1], [3.34, 2.68, 29.09], [4.48, 0.04, 28.21], [0.69, 3.9, 28.08], [1.17, 0.27, 28.02], [4.05, 3.54, 27.76]], "largest_force_eV_per_A": 0.036}, "notes_on_the_results": {"warnings": ["HfZrO₄'s bare levels, and so the dipole, are those of its partly filled plane, and may be far from a real surface's. So may the line-up, where the crystals hardly bond."]}, "run_times": ["structure search with the learned potential PET-MAD and D3 (87 atoms): 203 s on 16 vCPUs (AMD EPYC).", "r²SCAN+rVV10 potentials and edges of a bulk crystal in our DFT code (12 atoms): 6 s on 16 vCPUs (AMD EPYC).", "HSE06 band edges of a bulk crystal in our DFT code (12 atoms): 9 s on 16 vCPUs (AMD EPYC).", "r²SCAN+rVV10 relaxation of a slab in our DFT code, 7 runs (39 to 87 atoms): 24 to 256 s each on 16 vCPUs (AMD EPYC, Intel Xeon).", "r²SCAN+rVV10 single point of a slab in our DFT code, 7 runs (39 to 87 atoms): 18 to 127 s each on 16 vCPUs (AMD EPYC, Intel Xeon)."]}